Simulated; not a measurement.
{"formula": "Ra3Sc4O9", "space_group": "R-3m", "property": "effective masses", "method": {"name": "r²SCAN without spin–orbit coupling or phonons, as the bare bands' conductivity masses, averaged over each edge's carriers at 300 K", "program": "The DFT code and BoltzTraP2 26.3.1", "known_error": "In our tests against HSE06 with spin–orbit coupling, r²SCAN's mean masses were 8% off for the electrons of 12 semiconductors and 13% off for the holes of nine, which were mostly too light."}, "notes": ["A carrier's mass is the harmonic mean over directions.", "The distance to the next band is the least at one k-point, among the states within 0.1 eV of the edge.", "Spin–orbit coupling on its heavy atoms can change the masses markedly.", "Coordinates of k are in the reciprocal axes of the conventional cell.", "The remaining notes are on the crystal's structure and ground state.", "Nearly all the compounds of Ra from which the hull is built are copies of like elements' compounds, so a missing competing phase is likelier than usual.", "The gap in r²SCAN is typically 20 to 30% too narrow, by our tests."], "values": {"electron_mass_mₑ": 0.8, "electron_masses_by_direction_mₑ": {"in the ab plane": 0.98, "along c": 0.59}, "electron_density_of_states_mass_mₑ": 0.78, "effective_density_of_conduction_states_at_300_K_per_cm3": 1.7e+19, "conduction_bottom_at": "Γ", "distance_to_the_next_conduction_band_eV": 0.4, "hole_mass_mₑ": 2.2, "hole_masses_by_direction_mₑ": {"in the ab plane": 1.7, "along c": 6.2}, "hole_density_of_states_mass_mₑ": 2.6, "effective_density_of_valence_states_at_300_K_per_cm3": 1e+20, "valence_top_at": "zone-boundary point k = (0, 0, 1.5)", "distance_to_the_next_valence_band_eV": 0.0}, "structure": {"cell": {"a": 5.859, "c": 23.972}, "sites": [["Ra", "3a", 0, 0, 0], ["Ra", "6c", 0, 0, 0.4231], ["Sc", "6c", 0, 0, 0.1578], ["Sc", "6c", 0, 0, 0.2822], ["O", "9e", 0.5, 0, 0], ["O", "18h", 0.1605, 0.8395, 0.7774]], "relaxed_in": "r²SCAN", "starting_structure": "a guess, made by putting other elements into another crystal's structure, with its cell estimated from like compounds, by learned potentials and a fit to DFT's volumes"}, "ground_state": {"method": "r²SCAN", "program": "dft", "energy_above_hull_meV_per_atom": 0, "magnetic_order": "none"}, "run_times": {"this_property": ["r²SCAN single point with band energies, 2 runs (16 atoms, 49 k-points): 12 s (bands at 6 k-points) and 23 s (bands at 32 k-points) on 4 vCPUs (Intel Xeon).", "r²SCAN single point with band energies, 4 runs (16 atoms, 49 k-points): from 13 s (bands at 129 k-points) to 35 s (bands at 320 k-points) on 16 vCPUs (Intel Xeon), summing to 98 s.", "BoltzTraP2, band interpolation and Boltzmann transport (16 atoms, 12 bands, 251 irreducible k-points): 14 s on 4 vCPUs (AMD EPYC).", "Together these used 29 vCPU-minutes."]}}